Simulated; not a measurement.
{"formula": "Gd11Y5O24", "space_group": "C2", "property": "Bader charges", "method": {"name": "r²SCAN, with Bader's analysis of the density", "program": "our DFT code", "known_error": "In our tests on over 100 crystals, our DFT code's and VASP's mean charges of an element differed by 0.01 e in the median, and by about 0.3 e at most, in perchlorates, where our DFT code's match a calculation with all the electrons."}, "notes": ["A Bader charge is not an oxidation state: in a salt it's usually smaller, and in an alloy it also counts how the atoms share the space.", "Our own script averages the atoms' charges, and gives any maximum of the density on a bond between two like atoms of a non-metal or metalloid to those atoms.", "The remaining notes are on the crystal's structure and ground state.", "The gap in r²SCAN is typically 20 to 30% too narrow, by our tests.", "r²SCAN can choose the wrong magnetic order, or give one to a crystal that really has none."], "structure": {"cell": {"a": 15.182, "b": 10.738, "c": 10.741, "beta": 134.95}, "sites": [["Gd", "2a", 0, -0.0003, 0], ["Gd", "2a", 0, 0.5, 0], ["Gd", "2b", 0, 0.4355, 0.5], ["Gd", "4c", 0.2173, 0.9673, 0.4679], ["Gd", "4c", 0.2181, 0.4677, 0.9682], ["Gd", "4c", 0.2495, 0.217, 0.7171], ["Gd", "4c", 0.2498, 0.7182, 0.7816], ["Y", "2b", 0, 0.9346, 0.5], ["Y", "4c", 0.0005, 0.217, 0.7499], ["Y", "4c", -0.0002, 0.7181, 0.2502], ["O", "4c", 0.0962, 0.0871, 0.4871], ["O", "4c", 0.0976, 0.3463, 0.9868], ["O", "4c", 0.0978, 0.5892, 0.7084], ["O", "4c", 0.0978, 0.8463, 0.2086], ["O", "4c", 0.1279, 0.8588, 0.7786], ["O", "4c", 0.1288, 0.0783, 0.9769], ["O", "4c", 0.1287, 0.3563, 0.4761], ["O", "4c", 0.1288, 0.5782, 0.2814], ["O", "4c", 0.1375, 0.816, 0.5175], ["O", "4c", 0.1394, 0.6204, 0.0179], ["O", "4c", 0.1396, 0.1202, 0.2616], ["O", "4c", 0.1396, 0.3155, 0.7608]], "relaxed_in": "r²SCAN", "starting_structure": "a guess, made by putting other elements into another crystal's structure, and relaxing or resizing it with learned potentials"}, "values": {"mean_charges_e": {"Gd": 2.12, "Y": 2.22, "O": -1.43}, "mean_basin_volumes_Å3": {"Gd": 15.3, "Y": 13.0, "O": 16.1}}, "ground_state": {"method": "r²SCAN", "program": "our DFT code", "energy_above_hull_meV_per_atom": 0, "magnetic_order": "ferrimagnetic"}, "run_times": {"this_property": ["Our DFT code, r²SCAN single point with Bader charges (40 atoms, 72 k-points, spin-polarised): 2.7 min on 16 vCPUs (AMD EPYC)."]}}